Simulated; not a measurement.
{"property": "cleavage", "host": "C", "host_structure": "diamond-cubic", "plane": "(1 1 0)", "series": ["The cleavage of diamond-cubic C", "The cleavage of diamond-cubic crystals on (1 1 0)"], "definition": "The work of separation is the energy to part the crystal at a cut, per unit area, and so is the sum of the two new faces' energies. The rigid one moves the two sides apart with no atom relaxed, and the traction is its slope with the opening. The cut is the one with the lowest relaxed work that was found in the plane's own cell, and the lowest work also counts any wider cell that was searched. Griffith's toughness is the stress intensity at which a sharp mode-I crack on this plane releases the lowest work, by anisotropic elasticity in plane strain. It is given as a range over the directions of the crack's front. It leaves out lattice trapping and plastic flow, so a ductile metal's real toughness is far higher. The z axis is the plane's normal, so a slab's upper face is (1 1 0).", "method": "r²SCAN in VASP 6.6.1 (a patched build), on 30 atoms that are 18.9 Å thick, in a cell of 2.52 × 3.56 Å, with about 12.5 Å of vacuum once they're apart. The learned potential PET-MAD ranked 2 cuts of the plane's own cell, and searched the lowest for other forms, in 34 relaxations from shakes and bursts of heat. It searched 3 doubled cells likewise, for reconstructions and stepped cuts, in 2462 more. r²SCAN then relaxed the starts that are listed, and every value and structure here is DFT's. No atom was added or removed, and a reconstruction of a longer period would be missed. Proposed forms in which a layer peels off, or a whole dense plane of a clean face slides onto other sites, were left out, since in a metastable crystal they begin another phase. The slab's middle, with 6 of its atoms, was held as in the crystal. The rest was relaxed on 64 k-points, and the energy is on 144 k-points, with Gaussian smearing of 0.1 eV and, where its faces differ, a dipole correction. A relaxation had that only if the slab has a gap and its two vacuum levels differ by over 1 eV. The closed cell has the same points in the plane, and its cut was opened by lengthening its third vector, with fewer points along that as it opens. All values are from plane waves to 600 eV and the PAW dataset C_GW_new. Stresses were corrected for the basis's Pulay stress. Moments, parallel on each face, were tried on the atoms that lose bonds, in the rigid cut and in any low slab with a gap under 0.6 eV. A magnetic state is given if it's over 4 meV lower, so where moments are just setting in, a traction can be too high by a few per cent of the peak. PBEsol and r²SCAN+rVV10 repeated the key energies, and the traction at r²SCAN's peak, as single points on its structures, strained to their own lattices, but for r²SCAN+rVV10, which is on r²SCAN's. HSE06 repeated the relaxed work on the unstrained structures and 32 k-points, with r²SCAN's change to the finer mesh added. The other functionals had the starting moments of r²SCAN's magnetic states, and tried no others. Bader's charges are from critic2. Neighbours are listed out to 1.88 Å, or to 1.22 times the nearest one's distance if that is more, and gaps are those on the k-mesh. There is no spin–orbit coupling, zero-point motion or temperature.", "known_errors": "On the cases calculated so far, the main method missed its check against published measurements, most of them taken from abstracts or at second hand: Griffith's toughness was off by 31% (0.18 MPa√m) at the median of 37 measured planes of brittle crystals, and too low in 25, and the order was right in 92% of the pairs whose measurements differ by over 30%. The plane of lowest toughness was one that is seen to cleave most readily in 36 of 47 crystals. In a sample of planes, a finer k-mesh or a thicker slab moved the work by under 1%, but by 3% where a face reconstructs deeply. Single points in a second code, our DFT code, on the same structures gave most works within 2%, and all within about 4%. With dispersion a slab still attracts its images: twice the vacuum raised such functionals' works by up to 0.013 J/m², which is 3% of a layered crystal's. A harder search of the wider cells was then added wherever a wider form competes, except in metallic elements, but such a plane may have a still lower one. The traction is that of the cut of the lowest rigid work, and on the learned potential another cut's peak is over 10% lower in 4% of planes.", "doubts": ["Some of these results are doubtful; see the notes after them."], "rigid_work_of_separation_J_per_m2": {"r2SCAN": 14.06, "PBEsol": 14.27, "r2SCAN+rVV10": 14.76}, "relaxed_work_of_separation_J_per_m2": {"r2SCAN": 11.25, "PBEsol": 11.18, "r2SCAN+rVV10": 11.99, "HSE06": 11.87}, "agreement_on_the_lowest_work": "The methods span 1.11 J/m², or 11% of their mean size.", "peak_traction_GPa": {"r2SCAN": 131.1, "PBEsol": 129.3, "r2SCAN+rVV10": 132.2}, "agreement_on_the_traction": "The methods span 2.9 GPa, or 2% of their mean size.", "opening_at_the_peak_r2SCAN_ang": 0.53, "stiffness_along_the_normal_r2SCAN_GPa": 1209, "cut": {"bonds_broken_in_the_cell": "2 C–C of 1.54 Å", "outermost_atoms": "2 C on both faces", "gap_between_its_atomic_planes_ang": 1.26, "bonds_broken_per_nm2": 22.3, "rigid_work_per_broken_bond_r2SCAN_eV": 3.93}, "perfect_crystal_r2SCAN": {"space_group": "Fd-3m (227)", "conventional_cell_to_which_the_indices_refer": {"a_ang": 3.558}, "gap_eV": 4.36, "atoms": [{"element": "C", "neighbours_ang": "4 C at 1.541", "bader_charge_e": 0.0}]}, "rigid_opening_r2SCAN": {"columns": ["opening_ang", "energy_J_per_m2", "traction_GPa", "gap_eV", "largest_moment_muB"], "rows": ["0 | 0.0 | -0.03 | 4.38 | –", "0.15 | 0.631 | 76.5 | 4.22 | –", "0.3 | 2.098 | 114.6 | 3.74 | –", "0.45 | 3.947 | 129.3 | 2.73 | –", "0.53 | 4.99 | 131.1 | 2.2 | –", "0.6 | 5.904 | 130.2 | 1.74 | –", "0.8 | 8.418 | 119.8 | 0.54 | –", "1.05 | 11.022 | 82.3 | 0.0 | –", "1.4 | 12.924 | 30.1 | 0.0 | 0.32", "1.9 | 13.71 | 7.64 | 0.0 | 0.4", "2.6 | 13.974 | 1.82 | 0.0 | 0.42", "3.6 | 14.052 | 0.35 | 0.0 | 0.42", "apart | 14.055 | – | 0.0 | 0.43"]}, "starts_on_the_coarser_mesh_r2SCAN": [{"start": "the rigid cut", "work_J_per_m2": 11.25, "ended": "as the one given"}, {"start": "a shake of the best", "work_J_per_m2": 11.26}, {"start": "the potential's lowest", "cells": 2, "cut": "another, which is stepped", "work_J_per_m2": 9.79}, {"start": "a trial of moments", "cells": 2, "cut": "another, which is stepped", "ended": "as the one given"}, {"start": "the potential's lowest", "cells": 2, "work_J_per_m2": 11.27}, {"start": "a shake of the best", "cells": 2, "cut": "another, which is stepped"}], "relaxed_slab_r2SCAN": {"slab_gap_eV": 0.0, "work_function_eV": 5.42, "outermost_atoms_of_either_face": [{"element": "C", "depth_ang": 0.0, "moved_outwards_ang": -0.17, "moved_sideways_ang": 0.11, "neighbours_ang": "2 C at 1.429, 1 C at 1.474", "bader_charge_e": -0.04}, {"element": "C", "depth_ang": 1.05, "moved_outwards_ang": 0.03, "moved_sideways_ang": 0.03, "neighbours_ang": "1 C at 1.474, 2 C at 1.502, 1 C at 1.592", "bader_charge_e": 0.05}, {"element": "C", "depth_ang": 2.35, "moved_outwards_ang": 0.0, "moved_sideways_ang": 0.0, "neighbours_ang": "3 C at 1.538, 1 C at 1.592", "bader_charge_e": -0.01}], "structure": {"cell_ang": [[2.516, 0.0, 0.0], [0.0, 3.558, 0.0], [0.0, 0.0, 30.1]], "atoms_ang": ["C 1.258 1.885 6.419", "C 0.000 -0.996 6.419", "C 2.516 3.593 7.474", "C 1.258 0.855 7.474", "C 3.774 5.341 8.767", "C 2.516 2.666 8.767", "C 5.032 7.118 10.020", "C 3.774 4.446 10.020", "C 6.290 8.896 11.281", "C 5.032 6.227 11.281", "C 7.549 10.675 12.539", "C 6.290 8.007 12.539", "C 8.807 12.455 13.799", "C 7.549 9.786 13.799", "C 10.065 14.234 15.057", "C 8.807 11.565 15.057", "C 11.323 16.013 16.315", "C 10.065 13.344 16.315", "C 12.581 17.792 17.574", "C 11.323 15.123 17.574", "C 13.839 19.572 18.833", "C 12.581 16.902 18.833", "C 15.097 21.352 20.093", "C 13.839 18.680 20.093", "C 16.355 23.133 21.346", "C 15.097 20.458 21.346", "C 17.613 24.944 22.640", "C 16.355 22.206 22.640", "C 18.871 26.794 23.694", "C 17.613 23.913 23.694"]}}, "slab_in_the_wider_cell_r2SCAN": {"cell": "2.52 × 7.12 Å", "sort": "a stepped cut, which shares the atoms otherwise between the sides", "slab_gap_eV": 0.0, "work_function_eV": 4.79, "moment_muB_per_cell": 0.58, "outermost_atoms_of_either_face": [{"element": "C", "depth_ang": 0.0, "neighbours_ang": "2 C at 1.441, 1 C at 1.463", "bader_charge_e": 0.0, "moment_muB": 0.0}, {"element": "C", "depth_ang": 0.61, "neighbours_ang": "2 C at 1.437, 1 C at 1.463", "bader_charge_e": -0.04, "moment_muB": -0.03}, {"element": "C", "depth_ang": 1.05, "neighbours_ang": "2 C at 1.437, 1 C at 1.520", "bader_charge_e": 0.01, "moment_muB": 0.1}, {"element": "C", "depth_ang": 2.28, "neighbours_ang": "1 C at 1.520, 2 C at 1.537, 1 C at 1.593", "bader_charge_e": 0.03, "moment_muB": 0.0}], "structure": {"cell_ang": [[2.516, 0.0, 0.0], [0.0, 7.117, 0.0], [0.0, 0.0, 31.4]], "atoms_ang": ["C -1.258 1.874 6.362", "C -1.258 0.543 6.969", "C -2.516 7.125 7.413", "C 0.000 2.577 6.362", "C -2.516 3.907 6.969", "C -2.516 2.565 9.032", "C -3.774 9.001 9.032", "C -1.258 4.443 7.412", "C -3.774 5.342 8.638", "C -3.774 4.497 9.988", "C -5.032 10.762 10.013", "C -2.516 6.225 8.638", "C -5.032 7.069 9.988", "C -5.032 6.218 11.269", "C -6.290 12.464 11.269", "C -3.774 7.921 10.013", "C -6.290 8.890 11.298", "C -6.290 8.004 12.545", "C -7.548 14.234 12.533", "C -5.032 9.792 11.298", "C -7.548 10.678 12.545", "C -7.548 9.786 13.799", "C -8.807 16.013 13.799", "C -6.290 11.565 12.533", "C -8.807 12.454 13.799", "C -8.807 11.565 15.057", "C -10.065 17.792 15.057", "C -7.548 13.344 13.799", "C -10.065 14.234 15.057", "C -10.065 13.344 16.315", "C -11.323 19.571 16.315", "C -8.807 15.123 15.057", "C -11.323 16.013 16.315", "C -11.323 15.123 17.573", "C -12.581 21.351 17.573", "C -10.065 16.902 16.315", "C -12.581 17.792 17.573", "C -12.581 16.900 18.827", "C -13.839 23.130 18.838", "C -11.323 18.682 17.573", "C -13.839 19.574 18.826", "C -13.839 18.688 20.074", "C -15.097 24.902 20.074", "C -12.581 20.461 18.838", "C -15.097 21.360 20.103", "C -15.097 20.509 21.383", "C -16.355 26.774 21.359", "C -13.839 22.230 20.103", "C -16.355 23.081 21.384", "C -16.355 22.236 22.733", "C -17.613 28.470 22.734", "C -15.097 23.933 21.359", "C -17.613 25.013 22.339", "C -17.613 23.671 24.403", "C -18.871 30.252 23.959", "C -16.355 25.693 22.339", "C -18.871 27.035 24.403", "C -18.871 25.704 25.010", "C -20.129 32.118 25.010", "C -17.613 27.570 23.959"]}}, "notes_on_the_results": {"doubts": ["From either of two starts, a single point for PBEsol's value kept under half the moments of the state that it repeats, so it may be another magnetic state's."]}, "run_times": ["r²SCAN relaxation of the crystal, in VASP (2 atoms): 60 s on 16 vCPUs (AMD EPYC).", "a search of cuts and their faces on the learned potential PET-MAD (30 atoms): 135 s on 16 vCPUs (AMD EPYC).", "r²SCAN relaxation of a slab, in VASP (30 atoms): 807 s on 16 vCPUs (AMD EPYC).", "r²SCAN trial of moments, in VASP (30 atoms): 576 s on 16 vCPUs (AMD EPYC).", "r²SCAN relaxation of a slab, from a shake, in VASP (30 atoms): 2,596 s on 16 vCPUs (AMD EPYC).", "r²SCAN single point of the closed cell, in VASP, 2 runs (30 atoms): 77 to 225 s each on 16 vCPUs (AMD EPYC).", "r²SCAN single point of a slab, in VASP, 3 runs (30 atoms): 123 to 1,155 s each on 16 vCPUs (AMD EPYC).", "r²SCAN single point of a partly opened cut, in VASP, 11 runs (30 atoms): 192 to 1,110 s each on 16 vCPUs (AMD EPYC, Intel Xeon).", "PBEsol relaxation of the crystal, in VASP (2 atoms): 18 s on 16 vCPUs (AMD EPYC).", "PBEsol single point of the closed cell, in VASP (30 atoms): 150 s on 16 vCPUs (AMD EPYC).", "PBEsol single point of a slab, in VASP, 3 runs (30 atoms): 144 to 672 s each on 16 vCPUs (AMD EPYC, Intel Xeon).", "PBEsol single point of a partly opened cut, in VASP (30 atoms): 171 s on 16 vCPUs (AMD EPYC).", "r²SCAN+rVV10 single point of the closed cell, in VASP (30 atoms): 280 s on 16 vCPUs (AMD EPYC).", "r²SCAN+rVV10 single point of a slab, in VASP, 2 runs (30 atoms): 362 to 822 s each on 16 vCPUs (AMD EPYC).", "r²SCAN+rVV10 single point of a partly opened cut, in VASP (30 atoms): 332 s on 16 vCPUs (AMD EPYC).", "HSE06 single point of the closed cell, in VASP (30 atoms): 1,319 s on 32 vCPUs (Intel Xeon).", "HSE06 single point of a slab, in VASP, 4 runs (30 to 60 atoms): 2,134 to 7,950 s each on 32 vCPUs (AMD EPYC).", "a search of faces in a wider cell on the learned potential PET-MAD, 6 runs (60 atoms): 1,304 to 4,237 s each on 16 vCPUs (AMD EPYC, Intel Xeon).", "r²SCAN relaxation of a slab, in VASP, 3 runs (60 atoms): 492 to 2,020 s each on 32 vCPUs (AMD EPYC).", "r²SCAN trial of moments, in VASP, 3 runs (60 atoms): 1,117 to 2,010 s each on 32 vCPUs (AMD EPYC).", "r²SCAN relaxation of a slab, from a shake, in VASP, 2 runs (60 atoms): 9,612 to 12,733 s each on 32 vCPUs (AMD EPYC).", "r²SCAN single point of a slab, in VASP, 6 runs (60 atoms): 293 to 1,612 s each on 32 vCPUs (AMD EPYC).", "PBEsol single point of a slab, in VASP, 3 runs (60 atoms): 491 to 1,532 s each on 32 vCPUs (AMD EPYC).", "r²SCAN+rVV10 single point of a slab, in VASP, 3 runs (60 atoms): 949 to 2,194 s each on 32 vCPUs (AMD EPYC).", "r²SCAN phonons and stiffness of the unstrained crystal, in VASP (32 atoms): 606 s on 32 vCPUs (AMD EPYC)."]}